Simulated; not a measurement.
{"material": "C2/c BiVO₄(010) on Fd-3m MgSc₂S₄(100)", "family": "junctions of semiconductors and insulators", "design": {"substrate": "MgSc2S4", "film": "BiVO4", "fit": 1}, "method": "One abrupt interface between two stoichiometric slabs in vacuum, at 0 K, with the film strained to the substrate. Indices are on the axes of each space group's standard setting. Each crystal was relaxed beforehand in r²SCAN+rVV10 in VASP. The learned potential PET-MAD ranked its faces and endings, and with D3 chose the arrangement, and but for magnetic metals and some other magnets set the film's thinning and inner displacements and each slab's far face, which DFT holds as they are. r²SCAN+rVV10 in our DFT code (PAW, 480 eV, dipole correction) relaxed up to 6 Å on each side of the interface, and the same atoms of each slab alone, for up to three pairs of endings. The values are those of the pair with the highest work of separation less the cost of its two cuts, which is the potential's less what the bare slabs gain in DFT. Band edges are those of the unstrained bulk crystals in HSE06, plus any spin–orbit shift from r²SCAN in VASP, lined up by the atoms' potentials in each slab's middle, and followed to the interface along any field there.", "check_against_measurements": {"summary": "The valence offsets were compared with published measurements on 103 pairs, whatever face was measured, and the conduction offsets on 40, many of them derived from measured gaps. They were 0.91 and 0.93 eV off (root mean square). Half of the valence offsets were within 0.38 eV, but 19 missed by over 1 eV, and the worst by 3.9 eV. Sorted afterwards, those with a face that is said to be made neutral by a partly filled plane, or with a warning of a field, did no better than predicting no change, and those with a gap of over 6 eV were about 1.2 eV off. The work and the dipole are unchecked. About a fifth of the library was added after this comparison: most of its magnets, ordered alloys and semimetals, every crystal of over 24 atoms, and those with Pr, Nd or a noble gas.", "properties": {"valence offset": {"bar": "missed, with a mean error in a change of 0.92 eV, against a bar of 0.35 and 1.76 for predicting no change", "least_change_taken_as_resolved": "0.95 eV"}, "conduction offset": {"bar": "missed, with a mean error in a change of 0.70 eV, against a bar of 0.35 and 1.42 for predicting no change", "least_change_taken_as_resolved": "0.95 eV"}}}, "warnings": ["Nothing tests how far the two crystals would react in time, or whether this interface could be grown. Other faces, endings or oxygen contents can give very different values."], "caution": "Some of these results are doubtful; see the notes after them.", "substrate": {"formula": "MgSc2S4", "space_group": "Fd-3m", "lattice_lengths_A": [10.634, 10.634, 10.634], "face": "(100)", "cells_in_the_ending": 1, "outer_planes_before_relaxing": "ScS₂, Mg at 1.4 Å, Sc₂S₄ at 2.7 Å (the cut goes through a plane of Sc₂S₄, and leaves it partly filled, with ScS₂)", "on_the_relaxed_bare_face": "each element's outermost atom lies at a depth of 0.0 Å for S, 1.3 Å for Sc and 1.5 Å for Mg", "hse06_gap_eV": 2.61, "r2scan_rvv10_gap_without_spin_orbit_coupling_eV": 1.96, "spin_orbit_coupling_included": false, "bare_ionisation_energy_eV": 7.74, "bare_electron_affinity_eV": 5.13}, "film": {"formula": "BiVO4", "space_group": "C2/c", "lattice_lengths_A": [7.231, 11.564, 5.11], "face": "(010)", "cells_in_the_ending": 1, "outer_planes_before_relaxing": "O₂, BiV at 0.9 Å, O₂ at 1.8 Å, O₂ at 2.9 Å", "on_the_relaxed_bare_face": "each element's outermost atom lies at a depth of 0.0 Å for O, 1.1 Å for V and 1.1 Å for Bi", "note": "The lattice lengths are the unstrained crystal's, and the bare levels the strained film's.", "hse06_gap_eV": 3.14, "r2scan_rvv10_gap_without_spin_orbit_coupling_eV": 2.34, "spin_orbit_coupling_included": true, "bare_ionisation_energy_eV": 7.79, "bare_electron_affinity_eV": 4.66}, "fit": "2 cells of BiVO₄(010) on 1 of MgSc₂S₄(100), with [102] along [011], in 56.5 Å² and 145 atoms; the film is strained by +4.0% and +3.9% in the plane and −3.5% along its normal", "values": {"valence_offset_eV": -1.38, "conduction_offset_eV": -0.85, "work_of_separation_J_per_m2": 1.18, "shortest_distance_across_A": 1.96, "interface_dipole_eV": -1.32, "alignment": "staggered (type II), with the lower conduction edge in BiVO₄ and the higher valence edge in MgSc₂S₄"}, "standard_errors": {"work_of_separation_J_per_m2": 0.01, "valence_offset_eV": 0.04, "conduction_offset_eV": 0.04, "interface_dipole_eV": 0.04}, "definitions": {"valence_offset_eV": "The film's valence edge less the substrate's.", "conduction_offset_eV": "The film's conduction edge less the substrate's.", "work_of_separation_J_per_m2": "The energy to part the interface into two relaxed slabs, with the film still strained.", "shortest_distance_across_A": "The shortest distance between an atom of the substrate and one of the film.", "interface_dipole_eV": "How far joining raises the film's levels against the substrate's, from where a common vacuum level puts them.", "standard_errors": "Rough allowances for tied endings, a field in a slab, charge in r²SCAN's bands or a semimetal's gap on the k-mesh. They aren't statistical, and leave out the method's own error."}, "search": ["the learned potential PET-MAD, with D3's dispersion, relaxed 64 placings of 2 pairs of endings, and has a work of separation of 1.21 J/m² for this one", "MgSc₂S₄ ends, before relaxing and in one cell of its face, in ScS₂, Mg at 1.4 Å, Sc₂S₄ at 2.7 Å (the cut goes through a plane of Sc₂S₄, and leaves it partly filled, with ScS₂)", "BiVO₄ ends, before relaxing and in one cell of its face, in O₂, BiV at 0.9 Å, O₂ at 1.8 Å, O₂ at 2.9 Å"], "other_endings": ["in the same DFT with BiVO₄ ending in another arrangement of the same planes, which ranks 0.01 J/m² behind: valence offset −1.31 eV, conduction offset −0.77 eV, dipole −1.24 eV and work of separation 1.16 J/m², with a bare ionisation energy of 7.80 eV for BiVO₄ and O–Sc nearest across (its joined cell's furthest atom, of S, moved 1.28 Å; less sure, for a rearranged joined cell and a rearranged bare slab)", "another pair of endings ties with the first, in this ranking or in the potential's alone, so its values could have come first"], "bonding": "shortest distance across 1.96 Å (O–Sc, the film's atom first); contacts within 1.17 times their covalent radii and 0.7 Å of both atoms' shortest: O–Sc 3.5 per nm² at 1.96–2.10 Å, O–Mg 1.8 per nm² at 2.02 Å, Bi–S 3.5 per nm² at 2.56–2.64 Å", "structure": {"cell_A": [[7.52, 0.0, 0.0], [0.0, 7.52, 0.0], [0.0, 0.0, 56.0]], "symbols": "S Sc S Mg S S Sc Sc S S Mg S S Sc Sc S S Mg S S Sc Sc S S Mg S S Sc Sc S S Mg S S Sc Sc S S Mg S S Sc Sc S S Mg S Sc S O O V Bi O O O O Bi V O O O O V Bi O O O O Bi V O O O O V Bi O O O O Bi V O O O O V Bi O O O O Bi V O O O O V Bi O O O O Bi V O O O O V Bi O O O O Bi V O O O O V Bi O O O O Bi V O O O O V Bi O O O O Bi V O O", "substrate_atoms": 49, "positions_from_the_learned_potential_A": [[5.63, 0.38, 7.2], [3.73, 0.36, 8.49], [1.78, 1.71, 7.94], [7.42, 0.27, 8.71], [3.67, 5.58, 9.87], [3.92, 1.96, 10.45], [1.82, 3.39, 9.97], [5.59, 3.92, 10.44], [7.28, 2.04, 10.44], [0.04, 5.49, 10.12], [3.81, 7.32, 11.69], [5.8, 3.9, 12.89], [1.83, 3.77, 12.66], [0.12, 5.68, 12.81], [0.02, 1.95, 12.92], [1.79, 0.05, 12.97], [5.83, 7.51, 12.98], [3.76, 3.76, 14.2], [-0.0, 1.77, 15.45], [-0.0, 5.75, 15.45], [5.64, -0.0, 15.53], [1.88, -0.0, 15.53], [3.76, 5.75, 15.61], [3.76, 1.77, 15.61], [-0.0, 3.76, 16.86], [1.99, -0.0, 18.11], [5.53, -0.0, 18.11], [3.76, 1.88, 18.19], [3.76, 5.64, 18.19], [5.53, 3.76, 18.27], [1.99, 3.76, 18.27], [0.0, 0.0, 19.52], [3.74, 5.57, 20.76], [3.77, 2.0, 20.74], [1.88, 3.77, 20.84], [5.59, 3.82, 20.89], [7.46, 2.03, 20.85], [0.0, 5.52, 20.9], [3.9, 0.04, 22.23], [5.72, 3.78, 23.48], [1.79, 3.62, 23.32], [0.04, 5.59, 23.49], [7.4, 1.83, 23.32], [1.75, 0.05, 23.41], [5.86, 7.44, 23.64], [3.56, 3.97, 25.09], [1.11, 5.28, 25.87], [1.98, 0.1, 25.92], [3.91, 1.7, 25.79], [5.39, 0.9, 48.8], [5.99, 5.8, 48.57], [5.73, 7.27, 47.73], [2.01, 7.51, 47.66], [7.32, 0.24, 46.94], [4.19, 7.0, 46.82], [2.34, 1.27, 45.92], [5.3, 2.05, 45.94], [0.06, 1.68, 45.09], [3.87, 1.66, 45.04], [4.25, 0.28, 44.11], [3.44, 3.05, 44.16], [1.58, 1.22, 43.15], [6.08, 2.12, 43.15], [1.95, 7.31, 42.24], [5.71, 7.32, 42.23], [3.37, 0.16, 41.32], [4.3, 3.18, 41.31], [6.18, 1.3, 40.35], [5.25, 5.81, 40.35], [3.83, 1.67, 39.43], [0.07, 1.67, 39.43], [0.44, 0.24, 38.51], [3.46, 6.86, 38.51], [5.34, 1.22, 37.57], [6.08, 5.88, 37.57], [5.71, 7.31, 36.66], [1.95, 7.32, 36.66], [7.13, 0.16, 35.74], [4.3, 6.94, 35.73], [2.42, 1.3, 34.78], [5.25, 2.05, 34.77], [0.07, 1.67, 33.85], [3.83, 1.67, 33.85], [4.2, 0.24, 32.93], [3.46, 3.1, 32.94], [1.51, 1.25, 32.03], [6.11, 2.1, 31.93], [1.94, 7.34, 31.15], [5.62, 7.33, 31.12], [3.4, 0.25, 30.31], [4.48, 3.31, 30.14], [6.0, 1.04, 28.82], [5.03, 5.84, 29.12], [3.86, 1.67, 28.37], [7.41, 1.83, 28.04], [0.39, 1.01, 26.59], [3.03, 7.16, 27.67], [1.63, 4.66, 48.8], [2.23, 2.04, 48.57], [1.97, 3.51, 47.73], [5.77, 3.75, 47.66], [3.56, 4.0, 46.94], [0.43, 3.25, 46.82], [6.1, 5.03, 45.92], [1.54, 5.81, 45.94], [3.82, 5.44, 45.09], [0.11, 5.42, 45.04], [0.49, 4.04, 44.11], [7.2, 6.81, 44.16], [5.34, 4.98, 43.15], [2.32, 5.88, 43.15], [5.71, 3.55, 42.24], [1.95, 3.56, 42.23], [7.13, 3.92, 41.32], [0.54, 6.94, 41.31], [2.42, 5.06, 40.35], [1.49, 2.05, 40.35], [0.07, 5.43, 39.43], [3.83, 5.43, 39.43], [4.2, 4.0, 38.51], [7.22, 3.1, 38.51], [1.58, 4.98, 37.57], [2.32, 2.12, 37.57], [1.95, 3.55, 36.66], [5.71, 3.56, 36.66], [3.37, 3.92, 35.74], [0.54, 3.18, 35.73], [6.18, 5.06, 34.78], [1.49, 5.81, 34.77], [3.83, 5.43, 33.85], [0.07, 5.43, 33.85], [0.44, 4.0, 32.93], [7.22, 6.86, 32.94], [5.3, 5.09, 32.02], [2.34, 5.78, 31.94], [5.76, 3.63, 31.16], [1.88, 3.66, 31.14], [7.21, 4.08, 30.29], [0.66, 6.98, 30.15], [2.21, 4.82, 28.98], [1.25, 2.01, 28.99], [0.04, 5.31, 28.31], [3.64, 5.59, 28.2], [4.11, 4.77, 26.82], [6.85, 3.37, 27.61]], "relaxed_positions_A": [[5.63, 0.38, 7.2], [3.73, 0.36, 8.49], [1.78, 1.71, 7.94], [7.42, 0.27, 8.71], [3.67, 5.58, 9.87], [3.92, 1.96, 10.45], [1.82, 3.39, 9.97], [5.59, 3.92, 10.44], [7.28, 2.04, 10.44], [0.04, 5.49, 10.12], [3.81, 7.32, 11.69], [5.8, 3.9, 12.89], [1.83, 3.77, 12.66], [0.12, 5.68, 12.81], [0.02, 1.95, 12.92], [1.79, 0.05, 12.97], [5.83, 7.51, 12.98], [3.76, 3.76, 14.2], [0.0, 1.77, 15.45], [0.0, 5.75, 15.45], [5.64, 0.0, 15.53], [1.88, 0.0, 15.53], [3.76, 5.75, 15.61], [3.76, 1.77, 15.61], [0.0, 3.76, 16.86], [1.99, 0.0, 18.11], [5.53, 0.0, 18.11], [3.76, 1.88, 18.19], [3.76, 5.64, 18.19], [5.53, 3.76, 18.27], [1.99, 3.76, 18.27], [0.0, 0.0, 19.52], [3.75, 5.58, 20.78], [3.78, 2.01, 20.76], [1.89, 3.78, 20.84], [5.59, 3.83, 20.87], [7.47, 2.04, 20.84], [0.01, 5.53, 20.93], [3.93, 0.06, 22.24], [5.73, 3.78, 23.51], [1.79, 3.62, 23.34], [0.05, 5.6, 23.5], [7.42, 1.84, 23.28], [1.76, 0.05, 23.44], [5.87, 7.45, 23.68], [3.6, 3.96, 25.1], [1.14, 5.28, 25.9], [1.98, 0.12, 25.94], [3.94, 1.69, 25.83], [5.36, 0.91, 48.83], [5.96, 5.81, 48.6], [5.7, 7.27, 47.76], [1.98, 7.51, 47.7], [7.29, 0.25, 46.97], [4.15, 7.01, 46.85], [2.31, 1.28, 45.95], [5.27, 2.06, 45.97], [0.02, 1.69, 45.13], [3.83, 1.66, 45.07], [4.21, 0.28, 44.14], [3.41, 3.05, 44.19], [1.54, 1.22, 43.18], [6.05, 2.12, 43.18], [1.92, 7.32, 42.27], [5.68, 7.32, 42.27], [3.34, 0.17, 41.35], [4.27, 3.19, 41.34], [6.14, 1.31, 40.39], [5.22, 5.81, 40.38], [3.8, 1.68, 39.46], [0.04, 1.68, 39.46], [0.41, 0.25, 38.54], [3.43, 6.86, 38.54], [5.3, 1.22, 37.6], [6.05, 5.88, 37.6], [5.68, 7.32, 36.69], [1.92, 7.32, 36.69], [7.1, 0.17, 35.77], [4.27, 6.95, 35.76], [2.38, 1.31, 34.81], [5.22, 2.05, 34.8], [0.04, 1.68, 33.88], [3.8, 1.68, 33.88], [4.16, 0.25, 32.96], [3.43, 3.1, 32.97], [1.48, 1.26, 32.08], [6.1, 2.1, 31.98], [1.91, 7.34, 31.2], [5.59, 7.34, 31.13], [3.35, 0.25, 30.34], [4.46, 3.31, 30.19], [5.98, 1.06, 28.9], [4.99, 5.85, 29.18], [3.84, 1.68, 28.39], [7.4, 1.83, 28.13], [0.39, 0.97, 26.72], [3.04, 7.16, 27.7], [1.6, 4.67, 48.83], [2.2, 2.05, 48.6], [1.94, 3.51, 47.76], [5.73, 3.75, 47.7], [3.53, 4.01, 46.97], [0.39, 3.25, 46.85], [6.07, 5.04, 45.95], [1.51, 5.82, 45.97], [3.78, 5.45, 45.13], [0.07, 5.42, 45.07], [0.45, 4.04, 44.14], [7.17, 6.81, 44.19], [5.3, 4.98, 43.18], [2.29, 5.88, 43.18], [5.68, 3.56, 42.27], [1.92, 3.56, 42.27], [7.1, 3.93, 41.35], [0.51, 6.95, 41.34], [2.38, 5.07, 40.39], [1.46, 2.05, 40.38], [0.04, 5.43, 39.46], [3.8, 5.43, 39.46], [4.16, 4.01, 38.54], [7.19, 3.1, 38.54], [1.54, 4.98, 37.6], [2.29, 2.12, 37.6], [1.92, 3.56, 36.69], [5.68, 3.56, 36.69], [3.34, 3.93, 35.77], [0.51, 3.19, 35.76], [6.14, 5.07, 34.81], [1.46, 5.81, 34.8], [3.8, 5.43, 33.88], [0.04, 5.43, 33.88], [0.41, 4.01, 32.96], [7.19, 6.86, 32.97], [5.27, 5.09, 32.07], [2.31, 5.79, 31.99], [5.74, 3.63, 31.2], [1.83, 3.66, 31.14], [7.18, 4.09, 30.32], [0.61, 6.98, 30.2], [2.18, 4.83, 29.01], [1.23, 2.04, 29.1], [0.04, 5.32, 28.31], [3.62, 5.6, 28.23], [4.11, 4.74, 26.89], [6.86, 3.37, 27.64]], "largest_force_eV_per_A": 0.056}, "notes_on_the_results": {"known_limit": "Our DFT code often warns that a k-mesh, which is shifted off Γ, lacks the crystal's symmetry. For 107 bulk crystals with that warning, the HSE06 gaps were within 0.1 eV of VASP's. Its effect on the slabs is untested. C2/c BiVO₄'s gap here, which adds spin–orbit shifts from r²SCAN in VASP to HSE06's edges at a set of k-points, is probably wider than HSE06's own. ", "warnings": ["MgSc₂S₄'s bare levels, and so the dipole, are those of its partly filled plane, and may be far from a real surface's. So may the line-up, where the crystals hardly bond.", "In the slab of BiVO₄, the elements' potentials have shifted from the bulk's by amounts that differ by 0.39 eV, and their mean places its edges.", "The joined cell has rearranged, moving an atom of S in MgSc₂S₄ by 1.2 Å, and another search could end elsewhere.", "Alone, the slab of MgSc₂S₄ has rearranged, moving an atom of S by 2.0 Å. Its bare levels are that slab's, and the work is measured against it."]}, "run_times": ["structure search with the learned potential PET-MAD and D3 (145 atoms): 488 s on 16 vCPUs (AMD EPYC).", "r²SCAN+rVV10 potentials and edges of a bulk crystal in our DFT code, 2 runs (12 to 14 atoms): 7 to 10 s each on 16 vCPUs (AMD EPYC).", "HSE06 band edges of a bulk crystal in our DFT code, 2 runs (12 to 14 atoms): 12 to 14 s each on 16 vCPUs (AMD EPYC).", "r²SCAN+rVV10 relaxation of a slab in our DFT code, 5 runs (49 to 145 atoms): 50 to 381 s each on 16 vCPUs (Intel Xeon).", "r²SCAN+rVV10 single point of a slab in our DFT code, 5 runs (49 to 145 atoms): 33 to 360 s each on 16 vCPUs (Intel Xeon)."]}